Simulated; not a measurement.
{"subject": "Diffusion of Ru along the coincidence interface of Rh(111) with Si-terminated 3C-SiC(111)", "series": ["Solutes and the host's own atoms diffusing along the coincidence interface of Rh(111) with Si-terminated 3C-SiC(111), in which the moving element changes", "Diffusion of Ru along interfaces of Rh (fcc), in which the liner or cap changes"], "method": "Plane-wave PAW r²SCAN, at a cutoff of 450 eV, with no spin–orbit coupling, zero-point energy, tunnelling or entropy. The periodic cell has 156 sites and one defect, 9.3 Å from its images. Its size is fixed, as are the atoms at its second interface, 15.2 Å away through the Rh and 10.2 Å on the other side. The perfect crystal's cell has 108 sites, and meshes that are about as dense. A learned potential proposed the defect's forms and the hops between them, some of several atoms at once, from 4.5 Å into the Rh, where heights are negative, to 1.0 Å beyond the interface. The guest wasn't tried on the sites of the SiC or inside that, where it may lie lower. An optimiser of ours then relaxed on r²SCAN's forces the forms that might be lowest, and the forms and saddles of the lowest routes, aiming at 0.03 eV/Å, on 6 k-points and with a Gaussian smearing of 0.25 eV. Those runs had no spin. It passed by those of the host's hops that the potential, corrected by the case's DFT results, put about 0.3 eV or more under their route's top. Hops in which atoms pass from site to site in a ring round the cell were left out. Each relaxed hop was traced from end to end, in steps that move no atom by more than about 1 Å, so a short one may have no points but its ends and its top. No frequencies were calculated. Each energy is a single point on 33 k-points, with a search for lower electronic states, extrapolated from a smearing of 0.15 eV. There the program solves a few k-points and interpolates to the rest, and the search's trials take a coarser mesh. The other methods are such single points on r²SCAN's deciding structures, on 33 k-points, scaled to their own volume of Rh: PBEsol (390 eV, lengths × 0.9943) and RPBE (390 eV, lengths × 1.0142). Lengths, charges and moments are r²SCAN's. A route is a chain of hops that carries Ru on without end, at least partly along the named direction, and its migration barrier is its highest point over that defect's lowest form. A guest and its vacancy or extra atom travel together, within about half the cell's width, so routes on which they part are left out. Each activation energy counts from the lowest state in its own cell, so where the interface binds the mover it can have a higher one than the crystal and still carry more. An activation energy adds the cost of forming that defect from the lowest state of Ru in the same cell, with the host's atoms taken from or given to the perfect crystal.", "known_errors": "In random cases without a gap, a second search, twice as hard and on another potential, changed the easiest direction's value by 0.03 eV on average (2% of the mean value), and by over 0.1 eV in 4 of 32, and the other direction's by 0.02 eV on average (1% of the mean value), and by over 0.1 eV in 3 of 32. In tests, mostly of metals' grain boundaries, a new search in a cell of about twice the area changed the easiest direction's value by 0.15 eV on average (8% of the mean value), and by over 0.1 eV in 7 of 12, and the other direction's by 0.13 eV on average (6% of the mean value), and by over 0.1 eV in 3 of 11. One ordered boundary or interface at 0 K isn't a real one, which is more disordered and has many routes.", "lab_check": "This sort missed its lab check, of activation energies along wires' interfaces. Differences between liners or caps were off by 0.39 eV, or 128% of their measured size. Real liners and caps are often amorphous, and ours are crystals.", "clean_interface": {"method": "r²SCAN", "surface_cells_of_wire_and_partner": [4, 3], "angle_between_their_shortest_lattice_vectors_deg": 30.0, "wire_strain_percent": 0, "partner_principal_strains_percent": [0.7, 0.7], "wire_thickness_A": 15.2, "partner_thickness_A": 10.2, "wire_atoms_in_a_full_layer": 12, "wire_atoms_added_at_the_interface": 0, "wires_outer_layers": [{"atoms": 12, "spacing_from_the_partners_first_layer_A": 2.18}], "pairs_across_the_interface": {"Rh-C": {"shortest_A": 2.6, "within_2.62_A": {"pairs_per_nm2": 4.0, "mean_A": 2.6}}, "Rh-Si": {"shortest_A": 2.37, "within_3.04_A": {"pairs_per_nm2": 24.0, "mean_A": 2.56}}}, "work_of_separation_J_m2": 4.39, "work_of_parting_one_layer_within_the_wire_J_m2": 3.78, "found_by": "learned potentials' searches over translations and the number of the wire's atoms, with the lowest forms relaxed in r²SCAN. The orientation and termination were chosen, and the interface was kept sharp."}, "doubts": ["Some of these results are doubtful; see the notes after them."], "in_the_perfect_crystal": [{"defect": "Ru on a site", "searched": {"PET-MAD": {"starts": 5, "forms": 1}, "r²SCAN": {"forms": 1}}, "forms": [{"form": "A", "Ru": {"neighbours_A": {"Rh": [2.67, 2.67, 2.67, 2.67, 2.67, 2.67, 2.67, 2.67, 2.67, 2.67, 2.67, 2.67]}, "next_atom_beyond_those_A": 3.8, "Voronoi_volume_A3": 13.5, "from_the_nearest_Rh_site_A": 0.0, "Bader_charge_e": 0.25}, "over_the_lowest_form_eV": {"r²SCAN": 0.0}}], "lowest_form_over_the_lowest_state_of_Ru_here_eV": {"r²SCAN": 0.0, "PBEsol": 0.0, "RPBE": 0.0}}, {"defect": "Ru in place of Rh, with one Rh vacancy", "searched": {"PET-MAD": {"starts": 20, "forms": 5, "paths": 11}, "r²SCAN": {"forms": 5, "paths": 1}}, "forms": [{"form": "A", "Ru": {"neighbours_A": {"Rh": [2.66, 2.66, 2.66, 2.66, 2.67, 2.67, 2.68, 2.68, 2.68, 2.68, 2.69, 2.69]}, "next_atom_beyond_those_A": 3.79, "Voronoi_volume_A3": 13.6, "from_the_nearest_Rh_site_A": 0.02, "Bader_charge_e": 0.26}, "emptiest_Rh_site_before_it_was_emptied": {"neighbours_A": {"Rh": [2.69, 2.69, 2.69, 2.69, 2.69, 2.69, 2.69, 2.69, 2.69, 2.69, 2.69, 2.69]}, "next_atom_beyond_those_A": 3.8, "Voronoi_volume_A3": 13.7}, "nearest_atom_to_that_site_now_A": 2.64, "Ru_to_that_A": 5.35, "over_the_lowest_form_eV": {"r²SCAN": 0.0}}, {"form": "B", "Ru": {"neighbours_A": {"Rh": [2.66, 2.66, 2.66, 2.66, 2.67, 2.67, 2.67, 2.67, 2.69, 2.69, 2.69, 2.69]}, "next_atom_beyond_those_A": 3.8, "Voronoi_volume_A3": 13.5, "from_the_nearest_Rh_site_A": 0.02, "Bader_charge_e": 0.23}, "emptiest_Rh_site_before_it_was_emptied": {"neighbours_A": {"Rh": [2.69, 2.69, 2.69, 2.69, 2.69, 2.69, 2.69, 2.69, 2.69, 2.69, 2.69, 2.69]}, "next_atom_beyond_those_A": 3.8, "Voronoi_volume_A3": 13.7}, "nearest_atom_to_that_site_now_A": 2.64, "Ru_to_that_A": 3.78, "over_the_lowest_form_eV": {"r²SCAN": 0.02}}, {"form": "C", "Ru": {"neighbours_A": {"Rh": [2.67, 2.67, 2.67, 2.67, 2.67, 2.67, 2.67, 2.68, 2.68, 2.68, 2.69, 2.69]}, "next_atom_beyond_those_A": 3.8, "Voronoi_volume_A3": 13.5, "from_the_nearest_Rh_site_A": 0.0, "Bader_charge_e": 0.24}, "emptiest_Rh_site_before_it_was_emptied": {"neighbours_A": {"Rh": [2.69, 2.69, 2.69, 2.69, 2.69, 2.69, 2.69, 2.69, 2.69, 2.69, 2.69, 2.69]}, "next_atom_beyond_those_A": 3.8, "Voronoi_volume_A3": 13.7}, "nearest_atom_to_that_site_now_A": 2.64, "Ru_to_that_A": 4.65, "over_the_lowest_form_eV": {"r²SCAN": 0.05}}, {"form": "D", "Ru": {"neighbours_A": {"Rh": [2.63, 2.64, 2.64, 2.64, 2.66, 2.66, 2.66, 2.68, 2.68, 2.68, 2.68]}, "next_atom_beyond_those_A": 3.76, "Voronoi_volume_A3": 14.3, "from_the_nearest_Rh_site_A": 0.01, "Bader_charge_e": 0.25}, "emptiest_Rh_site_before_it_was_emptied": {"neighbours_A": {"Rh": [2.69, 2.69, 2.69, 2.69, 2.69, 2.69, 2.69, 2.69, 2.69, 2.69, 2.69, 2.69]}, "next_atom_beyond_those_A": 3.8, "Voronoi_volume_A3": 13.7}, "nearest_atom_to_that_site_now_A": 2.63, "Ru_to_that_A": 2.67, "over_the_lowest_form_eV": {"r²SCAN": 0.08}}], "lowest_form_over_the_lowest_state_of_Ru_here_eV": {"r²SCAN": 1.79, "PBEsol": 2.03, "RPBE": 1.68}, "main_hops": [{"hop": 1, "between_forms": ["D", "D"], "atoms_that_move_A": [["Ru", 2.66]], "Ru_at_the_top": {"neighbours_A": {"Rh": [2.44, 2.44, 2.44, 2.44, 2.88, 2.89, 2.9, 2.9]}, "next_atom_beyond_those_A": 3.53, "Voronoi_volume_A3": 17.0, "Bader_charge_e": 0.4, "moment_muB": 1.63}, "top_over_its_two_ends_eV": {"r²SCAN": [2.04, 2.04]}, "top_over_the_lowest_form_eV": {"r²SCAN": 2.12}}], "lowest_route_in_any_direction": {"hops_in_a_repeat": 4, "repeat_A": 2.69, "highest_hop": 1, "migration_barrier_eV": {"r²SCAN": 2.12, "PBEsol": 2.41, "RPBE": 2.08}}}, {"defect": "Ru as an interstitial, or on a site beside an interstitial Rh atom", "not_calculated": "The learned potential put this defect's forms, and any routes that it found, over 1 eV above another's."}], "at_the_interface": [{"defect": "Ru on a site", "searched": {"PET-MAD": {"starts": 20, "forms": 4}, "r²SCAN": {"forms": 3}}, "forms": [{"form": "A", "Ru": {"height_A": -3.28, "neighbours_A": {"Rh": [2.64, 2.64, 2.65, 2.66, 2.67, 2.67, 2.68, 2.68, 2.69, 2.7, 2.7, 2.73]}, "next_atom_beyond_those_A": 3.77, "Voronoi_volume_A3": 13.6, "from_the_nearest_Rh_site_A": 0.01, "Bader_charge_e": 0.25}, "over_the_lowest_form_eV": {"r²SCAN": 0.0}}, {"form": "B", "Ru": {"height_A": -3.31, "neighbours_A": {"Rh": [2.65, 2.65, 2.65, 2.66, 2.67, 2.67, 2.68, 2.68, 2.68, 2.68, 2.68, 2.68]}, "next_atom_beyond_those_A": 3.78, "Voronoi_volume_A3": 13.5, "from_the_nearest_Rh_site_A": 0.02, "Bader_charge_e": 0.25}, "over_the_lowest_form_eV": {"r²SCAN": 0.02}}], "lowest_form_over_the_lowest_state_of_Ru_here_eV": {"r²SCAN": 0.0, "PBEsol": 0.0, "RPBE": 0.0}}, {"defect": "Ru in place of Rh, with one Rh vacancy", "searched": {"PET-MAD": {"starts": 96, "forms": 64, "paths": 177}, "r²SCAN": {"forms": 20, "paths": 8, "further_tops_looked_at": 37}}, "forms": [{"form": "A", "Ru": {"height_A": -3.3, "neighbours_A": {"Rh": [2.65, 2.65, 2.65, 2.67, 2.67, 2.67, 2.68, 2.68, 2.68, 2.68, 2.68, 2.69]}, "next_atom_beyond_those_A": 3.79, "Voronoi_volume_A3": 13.5, "from_the_nearest_Rh_site_A": 0.03, "Bader_charge_e": 0.28}, "emptiest_Rh_site_before_it_was_emptied": {"height_A": -3.33, "neighbours_A": {"Rh": [2.66, 2.66, 2.66, 2.68, 2.68, 2.68, 2.69, 2.69, 2.69, 2.7, 2.7, 2.7]}, "next_atom_beyond_those_A": 3.77, "Voronoi_volume_A3": 13.6}, "nearest_atom_to_that_site_now_A": 2.6, "Ru_to_that_A": 5.37, "over_the_lowest_form_eV": {"r²SCAN": 0.0}}, {"form": "B", "Ru": {"height_A": -3.29, "neighbours_A": {"Rh": [2.65, 2.65, 2.66, 2.66, 2.67, 2.67, 2.67, 2.67, 2.67, 2.68, 2.68, 2.7]}, "next_atom_beyond_those_A": 3.79, "Voronoi_volume_A3": 13.4, "from_the_nearest_Rh_site_A": 0.05, "Bader_charge_e": 0.23}, "emptiest_Rh_site_before_it_was_emptied": {"height_A": -0.96, "neighbours_A": {"C": [2.6], "Rh": [2.67, 2.67, 2.67, 2.71, 2.71, 2.71, 2.79, 2.79, 2.79], "Si": [2.76, 2.76, 2.76]}, "next_atom_beyond_those_A": 3.9, "Voronoi_volume_A3": 14.1}, "nearest_atom_to_that_site_now_A": 2.61, "Ru_to_that_A": 3.86, "over_the_lowest_form_eV": {"r²SCAN": 0.01}}, {"form": "C", "Ru": {"height_A": -3.3, "neighbours_A": {"Rh": [2.65, 2.65, 2.65, 2.66, 2.66, 2.66, 2.67, 2.67, 2.67, 2.72, 2.72, 2.72]}, "next_atom_beyond_those_A": 3.78, "Voronoi_volume_A3": 13.5, "from_the_nearest_Rh_site_A": 0.02, "Bader_charge_e": 0.28}, "emptiest_Rh_site_before_it_was_emptied": {"height_A": -3.33, "neighbours_A": {"Rh": [2.66, 2.66, 2.66, 2.68, 2.68, 2.68, 2.69, 2.69, 2.69, 2.7, 2.7, 2.7]}, "next_atom_beyond_those_A": 3.77, "Voronoi_volume_A3": 13.6}, "nearest_atom_to_that_site_now_A": 2.6, "Ru_to_that_A": 5.37, "over_the_lowest_form_eV": {"r²SCAN": 0.01}}, {"form": "D", "Ru": {"height_A": -3.24, "neighbours_A": {"Rh": [2.59, 2.63, 2.65, 2.66, 2.67, 2.67, 2.69, 2.69, 2.69, 2.7, 2.71]}, "next_atom_beyond_those_A": 3.72, "Voronoi_volume_A3": 14.5, "from_the_nearest_Rh_site_A": 0.05, "Bader_charge_e": 0.25}, "emptiest_Rh_site_before_it_was_emptied": {"height_A": -1.13, "neighbours_A": {"Si": [2.37], "Rh": [2.65, 2.67, 2.68, 2.68, 2.68, 2.69, 2.69, 2.69, 2.71]}, "next_atom_beyond_those_A": 3.26, "Voronoi_volume_A3": 14.1}, "nearest_atom_to_that_site_now_A": 2.39, "Ru_to_that_A": 2.66, "over_the_lowest_form_eV": {"r²SCAN": 0.23}}, {"form": "E", "Ru": {"height_A": -1.25, "neighbours_A": {"Si": [2.47], "Rh": [2.49, 2.56, 2.58, 2.61, 2.67, 2.68, 2.76, 2.79]}, "next_atom_beyond_those_A": 3.26, "Voronoi_volume_A3": 15.0, "from_the_nearest_Rh_site_A": 0.18, "Bader_charge_e": -0.01}, "emptiest_Rh_site_before_it_was_emptied": {"height_A": -3.29, "neighbours_A": {"Rh": [2.65, 2.66, 2.66, 2.68, 2.68, 2.69, 2.69, 2.69, 2.7, 2.71, 2.71, 2.79]}, "next_atom_beyond_those_A": 3.77, "Voronoi_volume_A3": 13.8}, "nearest_atom_to_that_site_now_A": 2.5, "Ru_to_that_A": 2.5, "over_the_lowest_form_eV": {"r²SCAN": 0.48}}], "lowest_form_over_the_lowest_state_of_Ru_here_eV": {"r²SCAN": 1.45, "PBEsol": 1.66, "RPBE": 1.36}, "main_hops": [{"hop": 1, "between_forms": ["D", "E"], "atoms_that_move_A": [["Ru", 2.48]], "Ru_at_the_top": {"height_A": -2.12, "neighbours_A": {"Rh": [2.43, 2.44, 2.5, 2.5, 2.7, 2.76]}, "next_atom_beyond_those_A": 3.07, "Voronoi_volume_A3": 17.2, "Bader_charge_e": 0.35, "moment_muB": 1.57}, "top_over_its_two_ends_eV": {"r²SCAN": [1.67, 1.42]}, "top_over_the_lowest_form_eV": {"r²SCAN": 1.9}}, {"hop": 2, "between_forms": ["one that isn't listed", "one that isn't listed"], "atoms_that_move_A": [["Ru", 2.78]], "Ru_at_the_top": {"height_A": -0.74, "neighbours_A": {"Si": [2.31, 2.62], "Rh": [2.43, 2.5, 2.59], "C": [2.47]}, "next_atom_beyond_those_A": 2.91, "Voronoi_volume_A3": 16.5, "Bader_charge_e": -0.16, "moment_muB": 0.46}, "top_over_the_lowest_form_eV": {"r²SCAN": 1.98}}, {"hop": 3, "between_forms": ["one that isn't listed", "E"], "atoms_that_move_A": [["Rh", 2.4]], "Rh_at_the_top": {"height_A": -2.16, "neighbours_A": {"Ru": [2.4], "Rh": [2.46, 2.52, 2.54, 2.75, 2.75]}, "next_atom_beyond_those_A": 3.09, "Voronoi_volume_A3": 17.2, "Bader_charge_e": -0.02}, "top_over_the_lowest_form_eV": {"r²SCAN": 2.04}}], "lowest_route_along_[-101]": {"hops_in_a_repeat": 13, "repeat_A": {"[-101]": 2.69, "[1-21]": 4.65}, "highest_hop": 3, "migration_barrier_eV": {"r²SCAN": 2.04, "PBEsol": 2.12, "RPBE": 1.88}}, "lowest_route_along_[1-21]": {"hops_in_a_repeat": 13, "repeat_A": {"[-101]": 2.69, "[1-21]": 4.65}, "highest_hop": 3, "migration_barrier_eV": {"r²SCAN": 2.04, "PBEsol": 2.12, "RPBE": 1.88}}}, {"defect": "Ru as an interstitial, or on a site beside an interstitial Rh atom", "not_calculated": "The learned potential put this defect's forms, and any routes that it found, over 1 eV above another's."}], "result": {"in the perfect crystal": {"carried_in_r²SCAN_by": "Ru in place of Rh, with one Rh vacancy", "activation_energy_eV": {"r²SCAN": 3.91, "PBEsol": 4.44, "RPBE": 3.76}}, "along [-101]": {"carried_in_r²SCAN_by": "Ru in place of Rh, with one Rh vacancy", "activation_energy_eV": {"r²SCAN": 3.48, "PBEsol": 3.78, "RPBE": 3.25}}, "along [1-21]": {"carried_in_r²SCAN_by": "Ru in place of Rh, with one Rh vacancy", "activation_energy_eV": {"r²SCAN": 3.48, "PBEsol": 3.78, "RPBE": 3.25}}, "segregation_energy_eV_negative_if_bound": {"r²SCAN": 0.0, "PBEsol": 0.01, "RPBE": 0.0}, "easiest_top_over_the_lowest_state_in_the_perfect_crystal_eV": {"r²SCAN": 3.49, "PBEsol": 3.79, "RPBE": 3.25}, "easiest_direction_less_the_perfect_crystal_eV": {"r²SCAN": -0.43, "PBEsol": -0.66, "RPBE": -0.51}, "agreement": "The methods agree on the sign. In r²SCAN, PBEsol and RPBE the activation energy is lower along the interface. They span 0.23 eV, or 35% of the largest.", "with_the_segregation_energy_counted": {"about": "That difference plus the segregation energy is the change in the activation energy of the flux of Ru, while it's dilute and in equilibrium with the perfect crystal. A strongly bound one soon fills its sites, and then gains less.", "easiest_direction_less_the_perfect_crystal_eV": {"r²SCAN": -0.43, "PBEsol": -0.65, "RPBE": -0.51}, "agreement": "The methods agree on the sign. In r²SCAN, PBEsol and RPBE that flux has a lower activation energy along the interface. They span 0.22 eV, or 34% of the largest."}, "log10_rates": {"about": "The common logarithm of (kT/h) exp(−E/kT), per second, with that activation energy as E. The prefactor is assumed, and entropies and correlation are left out, so it may be off by a few powers of ten.", "at_100_C": {"easiest direction": {"r²SCAN": -34.1, "PBEsol": -38.2, "RPBE": -31.0, "spread": 7.2}, "perfect crystal": {"r²SCAN": -39.9, "PBEsol": -47.1, "RPBE": -37.9, "spread": 9.2}}, "at_400_C": {"easiest direction": {"r²SCAN": -12.9, "PBEsol": -15.2, "RPBE": -11.2, "spread": 4.0}, "perfect crystal": {"r²SCAN": -16.1, "PBEsol": -20.1, "RPBE": -15.0, "spread": 5.1}}}}, "structures": {"of": "Ru in place of Rh, with one Rh vacancy, at the interface, relaxed in r²SCAN", "cell_A": [[8.0618, 4.6545, 0.0], [-8.0618, 4.6545, 0.0], [0.0, 0.0, 25.4217]], "interface_at_z_A": 12.71, "symbols": "Si Si Si C C C Si Si Si C C C Si Si Si C C C Rh Rh Rh Rh Rh Rh Rh Rh Rh Rh Rh Rh Si Si Si C C C Si Si Si C C C Si Si Si C C C Si Si Si C C C Si Si Si C C C Si Si Si C C C Si Si Si C C C Si Si Si C C C Si Si Si C C C Rh Rh Rh Rh Rh Rh Rh Rh Rh Rh Rh Rh Rh Rh Rh Rh Rh Rh Rh Rh Rh Rh Rh Rh Rh Rh Rh Rh Rh Rh Rh Rh Rh Rh Rh Rh Rh Rh Rh Rh Rh Rh Rh Rh Rh Rh Rh Rh Rh Rh Rh Rh Rh Rh Rh Rh Rh Rh Rh Rh Rh Rh Rh Rh Rh Rh Rh Rh Rh Rh Ru", "lowest_form_A": [[2.69, 1.55, 21.38], [2.68, 4.65, 21.38], [-0.0, 3.11, 21.38], [3.58, 3.1, 22.02], [0.89, 1.55, 22.0], [0.89, 4.65, 21.87], [-0.0, 6.2, 21.38], [-0.01, 9.3, 21.38], [-2.69, 7.76, 21.38], [0.89, 7.76, 22.02], [-1.8, 6.2, 22.0], [-1.8, 9.31, 21.87], [5.37, 6.2, 21.38], [5.37, 9.3, 21.38], [2.68, 7.76, 21.38], [6.27, 7.76, 22.02], [3.58, 6.2, 22.0], [3.58, 9.31, 21.87], [0.89, 4.65, 23.93], [2.23, 2.31, 23.86], [-0.44, 2.33, 23.86], [0.88, 0.01, 23.86], [-1.8, 9.31, 23.93], [-0.46, 6.97, 23.86], [-3.12, 6.98, 23.86], [-1.8, 4.66, 23.86], [3.58, 9.31, 23.93], [4.92, 6.97, 23.86], [2.25, 6.98, 23.86], [3.57, 4.66, 23.86], [2.67, 1.6, 13.79], [-2.64, 4.65, 13.79], [-0.03, 3.06, 13.79], [3.58, 3.1, 14.5], [0.9, 1.55, 14.48], [0.89, 4.65, 14.34], [0.89, 4.65, 16.3], [3.58, 3.1, 16.36], [0.89, 1.55, 16.35], [4.47, 1.54, 16.96], [-0.89, 4.66, 16.96], [1.78, 3.11, 16.96], [1.78, 3.11, 18.85], [4.47, 1.54, 18.85], [-0.89, 4.65, 18.85], [-2.68, 4.65, 19.47], [-0.01, 3.09, 19.47], [2.68, 1.56, 19.47], [-0.04, 6.25, 13.77], [-5.33, 9.3, 13.79], [-2.72, 7.72, 13.79], [0.89, 7.76, 14.46], [-1.8, 6.21, 14.48], [-1.79, 9.31, 14.34], [-1.79, 9.31, 16.3], [0.89, 7.76, 16.34], [-1.8, 6.21, 16.35], [1.78, 6.2, 16.95], [-3.57, 9.31, 16.96], [-0.9, 7.77, 16.95], [-0.9, 7.76, 18.85], [1.78, 6.2, 18.85], [-3.58, 9.31, 18.85], [-5.36, 9.31, 19.47], [-2.7, 7.74, 19.47], [-0.01, 6.22, 19.47], [5.34, 6.25, 13.79], [0.05, 9.32, 13.77], [2.66, 7.71, 13.77], [6.27, 7.76, 14.49], [3.58, 6.2, 14.48], [3.58, 9.3, 14.34], [3.58, 9.31, 16.3], [6.27, 7.76, 16.36], [3.58, 6.2, 16.35], [7.16, 6.2, 16.96], [1.8, 9.31, 16.95], [4.47, 7.76, 16.96], [4.47, 7.76, 18.85], [7.16, 6.2, 18.85], [1.8, 9.31, 18.85], [0.01, 9.31, 19.47], [2.68, 7.74, 19.47], [5.36, 6.22, 19.47], [2.25, 3.88, 0.67], [3.57, 1.56, 0.66], [0.89, 1.55, 0.6], [-0.46, 3.87, 0.66], [3.58, 3.1, 2.87], [4.92, 0.78, 2.85], [2.23, 0.78, 2.83], [0.89, 3.11, 2.85], [-0.45, 2.32, 5.04], [-1.79, 4.66, 5.04], [0.89, 4.66, 5.04], [2.24, 2.33, 5.05], [0.88, 1.54, 7.26], [-0.45, 3.89, 7.24], [2.23, 3.87, 7.25], [3.59, 1.56, 7.25], [2.24, 0.78, 9.42], [0.9, 3.12, 9.43], [4.9, 0.78, 9.43], [0.89, 4.67, 11.74], [2.24, 2.33, 11.58], [-0.44, 2.35, 11.58], [-1.82, 4.66, 11.58], [-0.44, 8.53, 0.66], [0.89, 6.22, 0.66], [-1.8, 6.21, 0.6], [-3.15, 8.52, 0.67], [0.89, 7.76, 2.87], [2.24, 5.43, 2.84], [-0.46, 5.43, 2.83], [-1.8, 7.76, 2.83], [-3.14, 6.98, 5.05], [-4.48, 9.31, 5.05], [-1.79, 9.31, 5.04], [-0.45, 6.99, 5.05], [-1.78, 6.21, 7.26], [-3.15, 8.54, 7.25], [-0.44, 8.52, 7.27], [0.9, 6.23, 7.27], [-0.41, 5.46, 9.43], [-1.8, 7.77, 9.42], [2.23, 5.43, 9.42], [-1.78, 9.31, 11.75], [-0.37, 7.0, 11.52], [-3.13, 6.99, 11.58], [-4.49, 9.32, 11.58], [4.94, 8.53, 0.66], [6.26, 6.22, 0.66], [3.58, 6.21, 0.6], [2.22, 8.52, 0.66], [6.27, 7.76, 2.86], [7.61, 5.43, 2.83], [4.93, 5.43, 2.85], [3.58, 7.75, 2.83], [2.23, 6.98, 5.05], [0.89, 9.31, 5.05], [3.57, 9.31, 5.04], [4.92, 6.99, 5.04], [3.57, 6.22, 7.26], [2.21, 8.53, 7.27], [4.91, 8.54, 7.24], [6.27, 6.2, 7.24], [4.94, 5.42, 9.43], [3.53, 7.78, 9.43], [6.26, 7.76, 9.39], [7.62, 5.38, 9.43], [3.57, 9.3, 11.74], [4.93, 6.97, 11.58], [2.18, 7.05, 11.52], [0.87, 9.24, 11.52], [3.58, 3.11, 9.41]], "top_of_the_easiest_route_A": [[2.69, 1.55, 21.38], [2.68, 4.65, 21.38], [-0.0, 3.11, 21.38], [3.58, 3.1, 22.02], [0.89, 1.55, 22.0], [0.89, 4.65, 21.87], [0.0, 6.2, 21.38], [-0.01, 9.3, 21.38], [-2.69, 7.76, 21.38], [0.89, 7.76, 22.02], [-1.8, 6.2, 22.0], [-1.8, 9.31, 21.87], [5.37, 6.2, 21.38], [5.37, 9.3, 21.38], [2.68, 7.76, 21.38], [6.27, 7.76, 22.02], [3.58, 6.2, 22.0], [3.58, 9.31, 21.87], [0.89, 4.65, 23.93], [2.23, 2.31, 23.86], [-0.44, 2.33, 23.86], [0.88, 0.01, 23.86], [-1.8, 9.31, 23.93], [-0.46, 6.97, 23.86], [-3.12, 6.98, 23.86], [-1.8, 4.66, 23.86], [3.58, 9.31, 23.93], [4.92, 6.97, 23.86], [2.25, 6.98, 23.86], [3.57, 4.66, 23.86], [2.7, 1.64, 13.78], [-2.62, 4.7, 13.77], [0.03, 3.16, 13.85], [3.61, 3.13, 14.51], [0.91, 1.61, 14.44], [0.94, 4.74, 14.44], [0.92, 4.7, 16.34], [3.6, 3.13, 16.37], [0.91, 1.59, 16.34], [4.49, 1.56, 16.97], [-0.87, 4.68, 16.96], [1.8, 3.14, 16.96], [1.79, 3.12, 18.86], [4.48, 1.56, 18.86], [-0.88, 4.67, 18.86], [-2.67, 4.67, 19.48], [-0.0, 3.1, 19.47], [2.69, 1.58, 19.48], [-0.01, 6.32, 13.84], [-5.27, 9.35, 13.85], [-2.69, 7.74, 13.79], [0.92, 7.82, 14.51], [-1.77, 6.24, 14.5], [-1.77, 9.34, 14.34], [-1.78, 9.33, 16.3], [0.91, 7.79, 16.37], [-1.78, 6.23, 16.36], [1.81, 6.23, 16.98], [-3.56, 9.34, 16.96], [-0.89, 7.79, 16.96], [-0.89, 7.78, 18.86], [1.8, 6.22, 18.87], [-3.57, 9.32, 18.86], [-5.35, 9.32, 19.47], [-2.69, 7.76, 19.47], [-0.0, 6.23, 19.47], [5.37, 6.28, 13.78], [0.07, 9.35, 13.77], [2.68, 7.75, 13.8], [6.31, 7.79, 14.44], [3.62, 6.25, 14.51], [3.61, 9.34, 14.35], [3.6, 9.34, 16.31], [6.29, 7.79, 16.34], [3.6, 6.24, 16.37], [7.18, 6.22, 16.95], [1.82, 9.35, 16.95], [4.5, 7.8, 16.95], [4.49, 7.78, 18.86], [7.17, 6.22, 18.85], [1.81, 9.33, 18.86], [0.02, 9.32, 19.47], [2.69, 7.76, 19.47], [5.38, 6.23, 19.47], [2.24, 3.86, 0.66], [3.56, 1.55, 0.66], [0.88, 1.54, 0.6], [-0.47, 3.85, 0.66], [3.56, 3.07, 2.86], [4.91, 0.74, 2.84], [2.21, 0.75, 2.82], [0.87, 3.07, 2.83], [-0.48, 2.28, 5.03], [-1.82, 4.61, 5.04], [0.86, 4.61, 5.04], [2.2, 2.29, 5.03], [0.85, 1.52, 7.25], [-0.47, 3.81, 7.24], [2.18, 3.8, 7.25], [3.54, 1.5, 7.23], [2.17, 0.76, 9.43], [0.15, 2.85, 10.55], [3.53, 3.04, 9.39], [4.86, 0.69, 9.43], [0.91, 4.62, 12.17], [-1.78, 4.52, 11.55], [-0.45, 8.51, 0.66], [0.88, 6.2, 0.66], [-1.81, 6.19, 0.6], [-3.16, 8.51, 0.66], [0.87, 7.73, 2.87], [2.21, 5.4, 2.83], [-0.47, 5.4, 2.83], [-1.82, 7.72, 2.82], [-3.16, 6.94, 5.04], [-4.51, 9.27, 5.04], [-1.82, 9.26, 5.03], [-0.48, 6.93, 5.04], [-1.83, 6.14, 7.26], [-3.18, 8.49, 7.22], [-0.5, 8.47, 7.23], [0.86, 6.12, 7.24], [-0.45, 5.3, 9.44], [-1.84, 7.69, 9.42], [0.84, 7.68, 9.39], [2.14, 5.29, 9.47], [-1.82, 9.26, 11.73], [-0.44, 6.92, 11.58], [-3.13, 6.93, 11.6], [-4.52, 9.24, 11.58], [4.92, 8.51, 0.66], [6.25, 6.2, 0.66], [3.57, 6.19, 0.6], [2.21, 8.51, 0.66], [6.24, 7.72, 2.86], [7.59, 5.4, 2.83], [4.89, 5.4, 2.84], [3.56, 7.73, 2.82], [2.21, 6.93, 5.03], [0.87, 9.27, 5.04], [3.54, 9.27, 5.03], [4.89, 6.94, 5.03], [3.53, 6.14, 7.25], [2.18, 8.48, 7.22], [4.86, 8.49, 7.2], [6.24, 6.14, 7.2], [4.88, 5.35, 9.43], [3.48, 7.72, 9.43], [6.1, 7.66, 9.3], [7.54, 5.34, 9.39], [3.58, 9.29, 11.76], [4.9, 6.9, 11.56], [2.22, 6.97, 11.6], [0.84, 9.31, 11.55], [2.28, 2.29, 11.52]]}, "notes_on_the_results": {"doubts": ["For Ru in place of Rh, with one Rh vacancy, in the perfect crystal: the final single point at its highest point in any direction is magnetic, which lowers it by 0.15 eV in r²SCAN, and it wasn't relaxed in that state."]}, "run_times": ["search for forms and paths on the learned potential PET-MAD, 14 runs (107 to 156 atoms): 2 to 3,655 s each on 8 vCPUs (AMD EPYC, Intel Xeon).", "search for forms and paths on the learned potential PET-MAD, 2 runs (155 to 157 atoms): 1,722 to 6,028 s each on 16 vCPUs (AMD EPYC, Intel Xeon).", "force constants on the learned potential PET-MAD, from which DFT's optimiser starts, 13 runs (155 to 156 atoms): 66 to 183 s each on 8 vCPUs (AMD EPYC, Intel Xeon).", "r²SCAN relaxations of forms, paths and saddles in the DFT code, 15 runs (155 to 156 atoms): 13 to 176 s each on one H100.", "r²SCAN single point, with a search for lower electronic states, in the DFT code, 10 runs (155 to 156 atoms): 49 to 71 s each on one H100.", "PBEsol stresses of the perfect crystal, for its lattice, in the DFT code (1 atoms): 6 s on 16 vCPUs (AMD EPYC).", "PBEsol single point, with a search for lower electronic states, in the DFT code, 6 runs (108 to 156 atoms): 20 to 31 s each on one H100.", "RPBE stresses of the perfect crystal, for its lattice, in the DFT code (1 atoms): 5 s on 16 vCPUs (AMD EPYC).", "RPBE single point, with a search for lower electronic states, in the DFT code, 6 runs (108 to 156 atoms): 21 to 28 s each on one H100.", "r²SCAN single point, with a search for lower electronic states, in the DFT code, 2 runs (108 to 156 atoms): 39 to 46 s each on one H200.", "PBEsol single point, with a search for lower electronic states, in the DFT code, 2 runs (108 to 156 atoms): 25 to 31 s each on one H200.", "RPBE single point, with a search for lower electronic states, in the DFT code, 2 runs (108 to 156 atoms): 25 to 37 s each on one H200.", "r²SCAN relaxations of forms, paths and saddles in the DFT code, 6 runs (107 to 108 atoms): 170 to 867 s each on 8 vCPUs (AMD EPYC, Intel Xeon).", "r²SCAN single point, with a search for lower electronic states, in the DFT code, 6 runs (107 to 108 atoms): 379 to 573 s each on 16 vCPUs (AMD EPYC, Intel Xeon).", "PBEsol single point, with a search for lower electronic states, in the DFT code, 3 runs (107 atoms): 288 to 680 s each on 8 vCPUs (AMD EPYC, AMD EPYC 9755).", "RPBE single point, with a search for lower electronic states, in the DFT code, 3 runs (107 atoms): 393 to 620 s each on 8 vCPUs (AMD EPYC 9755, Intel Xeon 6975P-C)."]}